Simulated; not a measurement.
{"material": "Fd-3m LaNi₂(111) on Fm-3m Cs₂TeBr₆(111)", "family": "metals on semiconductors and insulators", "design": {"substrate": "Cs2TeBr6", "film": "LaNi2", "fit": 1}, "method": "Our DFT code. r²SCAN+rVV10 with PAW at 480 eV and a dipole correction, on two stoichiometric slabs that meet at one interface, in vacuum. A metal's slab is about 12 Å thick, and another's about 18 to 22 Å, or less in the densest crystals. The learned potential PET-MAD, with D3, thins the strained film, relaxes each slab's far face, and searches the placings of a few stored endings. It moves a magnetic metal, and some other magnets, only as a whole, and those thin as a usual metal does. For up to three pairs of endings, DFT then relaxes up to 6 Å on each side of the interface, with the rest of the film rigid, and the same atoms of each slab alone. The values are those of the pair with the highest work of separation less the cost of its two cuts, which is the potential's less what the bare slabs gain in DFT. Band edges are the unstrained bulk crystals' in HSE06, plus spin–orbit shifts from r²SCAN in VASP where an element is as heavy as Cu (in a magnet, only with Se, Br, Te or I). They are lined up by the atoms' potentials in each slab's middle, and followed to the interface along any field there. Where a metal's carriers enter r²SCAN's own bands, they are read just behind the relaxed atoms. The crystals were relaxed once beforehand in VASP's r²SCAN+rVV10, and PET-MAD ranked their faces.", "check_against_measurements": {"summary": "The barriers were compared with published measurements on 249 pairs, whatever face was measured and with a pair's two barriers related by its measured gap, and were 0.45 eV off for electrons and 0.53 for holes (root mean square), with the largest misses on wide gaps. Their differences between two substrates under one metal beat predicting none, though for electrons only narrowly without the gaps of over 5 eV, but those between two metals on one substrate didn't: they were 0.44 eV off against 0.38, though 70% of those measured at 0.2 eV or more had the right sign. The works were compared with those of 62 pairs, mostly from liquid drops on ceramics or glass and then raised by 28% (the median by which the solid metals' calculated surface energies exceed their liquids' measured surface tensions), and were 0.76 J/m² too high on average, most of all on nitrides, SiC and diamond, and their differences were worse than predicting none (1.04 against 0.54 J/m²). The dipole is unchecked. Where two metals' barriers were calculated to differ by 0.65 eV or more, the measured difference was typically a third of that, so a ranking of metals is the calculation's, and may not hold in real contacts. The 25 electron barriers that were calculated at 0.6 eV or less, with 1.5 eV or more for holes, were 0.5 eV too low on average. About a fifth of the library was added after this comparison: most of its magnets, ordered alloys and semimetals, every crystal of over 24 atoms, and those with Pr, Nd or a noble gas. Eleven electron barriers with those metals, seven of them Cr's, were then 0.77 eV off, or 0.43 without Cr on BN, which was 2.2 eV too low. Three more were stopped unfinished.", "properties": {"electron barrier": {"bar": "missed, with an error in a change of substrate of 0.63 eV, against a bar of 0.40 and 1.31 for predicting no change", "least_change_taken_as_resolved": "0.65 eV"}, "hole barrier": {"bar": "missed, with an error in a change of substrate of 0.80 eV, against a bar of 0.40 and 1.71 for predicting no change", "least_change_taken_as_resolved": "0.8 eV"}}, "failed": {"a barrier's change between two metals on one substrate": "an error of 0.44 eV, against a bar of 0.40 and 0.38 for predicting no change", "work of separation": "an error in a change of 1.04 J/m², against a bar of 0.45 and 0.54 for predicting no change"}}, "known_limit": "Against measurements of liquid metals on crystals with a gap, this method's works of separation did worse than predicting no change. They are those of ideal, clean faces, and can be many times the measured ones, above all on diamond, SiC and nitrides. Our DFT code often warns that a k-mesh, which is shifted off Γ, lacks the crystal's symmetry. For 107 bulk crystals with that warning, the HSE06 gaps were within 0.1 eV of VASP's. Its effect on the slabs is untested.", "no_result": "In the learned potential PET-MAD the two crystals' atoms mix at once, so the search found no abrupt interface.", "run_times": ["r²SCAN+rVV10 potentials and edges of a bulk crystal in our DFT code (9 atoms): 5 s on 16 vCPUs (AMD EPYC).", "HSE06 band edges of a bulk crystal in our DFT code (9 atoms): 14 s on 16 vCPUs (AMD EPYC)."]}